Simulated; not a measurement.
{"property": "ideal tensile strength", "host": "TaAl3", "host_structure": "D0₂₂", "load": "tension along [1 0 0]", "hydrostatic_pressure_GPa": 4, "series": ["The ideal strength of D0₂₂ TaAl3 in tension along [1 0 0], by pressure"], "definition": "The crystal is stretched along [1 0 0], which is z, with its atoms and the other five stresses relaxed. The x axis is along [0 1 0]. The pressure, which is negative in tension, is applied first and kept. Strains are from that state, and stresses are beyond it. The ideal strength is the first peak of the true stress against the engineering strain, along a path that keeps the cell's periodicity and the symmetry that the load leaves. It is an upper bound for a crystal with no defects, and real ones usually fail far below it.", "method": "r²SCAN, PBEsol and RPBE each relaxed the crystal and followed its own path, in VASP 6.6.1 (a patched build), in a cell of 4 atoms with 3,087 k-points and Methfessel–Paxton smearing of 0.2 eV. All values are from plane waves to 600 eV and the PAW datasets Ta_sv_GW and Al. Stresses were corrected for the basis's Pulay stress. An optimiser of ours relaxed whatever the load's symmetry leaves free, until what was left should change the stress by about 1% or 0.02 GPa, though a point, even the peak, can be some 6% high where the crystal is about to give way. The highest point was then nudged, within that symmetry, and relaxed again more tightly. A fall of under 2% or 0.12 GPa isn't counted as a peak. The peak is the highest calculated point, so its strain can be off by half a step, and its stress can be about 2% low. The runs had no spin, and at the highest stress a start from parallel moments found no lower state. r²SCAN's path was tested near its highest stress, and further back if it was unstable there. The test took the phonons by finite displacements (Phonopy), at the 8 wavevectors of a supercell of 32 atoms with 128 k-points, and long waves in every direction from the elastic constants under that stress. It misses instabilities at other wavevectors, and any that has healed by that strain. Wavevectors are in the conventional cell's reciprocal vectors. There is no spin–orbit coupling, zero-point motion or temperature.", "known_errors": "Values of this sort haven't been checked against measurements. In a sample of cases, a finer k-mesh with less smearing moved most peaks by under 1%, but several metals' by up to 7%. Where a curve pauses, the mesh can also decide whether that pause counts as the first peak, and so change the value severalfold. Single points in a second code, our DFT code, on the same structures gave most peak stresses within 2%, and all over 1 GPa within 6%. A metal's first slope is less certain than its peak. ", "peak_stress_GPa": {"r2SCAN": 25.4, "PBEsol": 22.2, "RPBE": 20.9}, "agreement": "The methods span 4.5 GPa, or 20% of their mean size.", "strain_at_the_peak_percent": {"r2SCAN": 14.6, "PBEsol": 13.8, "RPBE": 13.8}, "how_the_path_ends": {"r2SCAN, PBEsol and RPBE": "The stress passes through a smooth peak."}, "earlier_instability": "In r²SCAN the path becomes unstable at about 13.5% strain and 24.8 GPa, which is 98% of its highest stress, by a soft phonon at q = (0.5, 0.5, 0). Beyond that the crystal would leave this path. It may fail there, or turn into a less symmetric form that carries more, which wasn't followed.", "unstrained_crystal": {"space_group": "I4/mmm (139)", "conventional_cell_to_which_the_indices_refer": {"r2SCAN": {"a_ang": 3.8, "c_ang": 8.419}, "PBEsol": {"a_ang": 3.796, "c_ang": 8.424}, "RPBE": {"a_ang": 3.844, "c_ang": 8.523}}, "structure_r2SCAN": {"cell_ang": [[1.9, 4.209, -1.9], [-1.9, 4.209, 1.9], [1.9, -4.209, 1.9]], "atoms_ang": ["Ta 0.000 0.000 0.000", "Al 0.000 4.209 0.000", "Al 1.900 2.105 0.000", "Al 0.000 2.105 1.900"]}}, "path_r2SCAN": {"columns": ["strain_percent", "stress_GPa", "enthalpy_meV_per_atom", "volume_change_percent", "strain_along_x_percent", "strain_along_y_percent", "the_Ta–Al_bond_that_stretches_most_ang"], "rows": ["0.0 | 0.0 | 0.0 | 0.0 | 0.0 | 0.0 | 2.835", "1.0 | 2.4 | 1.1 | 0.5 | -0.4 | -0.1 | 2.847", "2.5 | 5.94 | 7.0 | 1.3 | -0.9 | -0.3 | 2.865", "5.0 | 11.6 | 27.5 | 2.7 | -1.7 | -0.5 | 2.895", "7.5 | 16.7 | 60.3 | 4.2 | -2.5 | -0.6 | 2.93", "10.0 | 20.9 | 103.4 | 5.6 | -3.5 | -0.6 | 2.965", "12.5 | 24.1 | 154.4 | 6.9 | -4.6 | -0.4 | 3.003", "13.8 | 25.0 | 182.1 | 7.3 | -5.6 | -0.1 | 3.025", "14.6 | 25.4 | 200.6 | 7.7 | -6.2 | 0.1 | 3.039", "15.0 | 25.1 | 210.3 | 7.7 | -6.7 | 0.3 | 3.047", "15.6 | 24.6 | 223.9 | 7.7 | -7.4 | 0.7 | 3.06", "16.2 | 21.0 | 236.4 | 6.9 | -9.7 | 1.8 | 3.08", "17.5 | -1.7 | 221.9 | 1.4 | -19.2 | 6.8 | 3.149"]}, "tests_of_stability_r2SCAN": {"columns": ["strain_percent", "lowest_phonon", "stiffness_of_the_softest_long_wave_GPa"], "rows": ["10.0 | 2.19 THz at q = (0, 0, 1) | 54.0", "12.5 | 1.39 THz at q = (0.5, 0.5, 0) | 33.1", "13.8 | 0.75i THz at q = (0.5, 0.5, 0) | 19.9"]}, "path_PBEsol_strain_percent_and_stress_GPa": "0.0 0.01; 1.0 2.29; 2.5 5.63; 5.0 11.0; 7.5 15.7; 10.0 19.5; 12.5 22.1; 13.8 22.2; 14.4 21.9; 15.0 20.7", "path_RPBE_strain_percent_and_stress_GPa": "0.0 -0.01; 1.0 2.14; 2.5 5.29; 5.0 10.3; 7.5 14.7; 10.0 18.2; 12.5 20.8; 13.8 20.9; 14.4 20.7; 15.0 19.6", "at_the_highest_stress_r2SCAN": {"space_group": "Immm (71)", "stresses_xx_yy_zz_yz_xz_xy_GPa_tension_positive": [0.0, 0.01, 25.4, 0.0, 0.0, 0.0], "bonds_in_the_cell_with_their_lengths_unstrained_and_here_ang": ["4 Ta–Al: 2.84 to 3.04", "4 Al–Al: 2.84 to 3.02", "4 Ta–Al: 2.69 to 2.81", "4 Al–Al: 2.69 to 2.81", "4 Al–Al: 2.84 to 2.77", "4 Ta–Al: 2.84 to 2.75"], "structure": {"cell_ang": [[1.783, 4.215, -2.177], [-1.783, 4.215, 2.177], [1.783, -4.215, 2.177]], "atoms_ang": ["Ta 0.000 0.000 0.000", "Al 0.000 4.215 0.000", "Al 1.783 2.094 0.000", "Al 0.000 2.121 2.177"]}}, "run_times": ["r²SCAN relaxation of the crystal, in VASP, 2 runs (4 atoms): 364 to 631 s each on 16 vCPUs (AMD EPYC).", "r²SCAN relaxations along the path, in VASP, 4 runs (4 atoms): 491 to 2,120 s each on 16 vCPUs (AMD EPYC).", "r²SCAN single point at the peak, and a trial of moments, in VASP (4 atoms): 519 s on 16 vCPUs (AMD EPYC).", "r²SCAN phonons and stiffness of the unstrained crystal, in VASP (32 atoms): 1,838 s on 32 vCPUs (Intel Xeon).", "r²SCAN phonons and stiffness of the strained crystal, in VASP, 3 runs (32 atoms): 2,718 to 2,969 s each on 32 vCPUs (AMD EPYC, Intel Xeon).", "PBEsol relaxation of the crystal, in VASP (4 atoms): 95 s on 16 vCPUs (AMD EPYC).", "PBEsol relaxations along the path, in VASP (4 atoms): 1,040 s on 16 vCPUs (AMD EPYC).", "RPBE relaxation of the crystal, in VASP (4 atoms): 91 s on 16 vCPUs (AMD EPYC).", "RPBE relaxations along the path, in VASP (4 atoms): 767 s on 16 vCPUs (AMD EPYC)."]}